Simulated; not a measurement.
{"property": "local vibrational modes of a defect", "host": "rutile GeO₂", "formula": "GeO2", "defect": "Al on a site of Ge paired with an interstitial H", "symbol": "Al_Ge–H_i", "charge": "0", "space_group_of_the_host": "P4_2/mnm", "series": ["Local modes of an interstitial H paired with another defect, in rutile GeO₂", "Local modes of Al_Ge–H_i in rutile GeO₂, by charge", "Local modes of Al_Ge–H_i(0) across hosts"], "method": "Every value is calculated by DFT, and not measured, in the plane-wave PAW program VASP 6.6.1, and is in the meta-GGA r²SCAN unless it's under another method's name. The cell has 84 sites, on the lattice of r²SCAN in our DFT code, with one mean-value k-point, a cutoff of 500 eV and the PAW files Al, Ge_d, H_GW and O_GW_new. Each run began with a rough one in PBEsol. The form and spin that it starts from were the lowest at this charge in HSE06, in a search of many sites, shapes and spins in our DFT code, on an earlier build, in which this charge is stable for some Fermi levels. That leaves out states whose carrier spreads into the host's bands. Such a search misses a lower form in about 4% of cases. r²SCAN relaxed that start, and moved each light atom (H#2 and Al#1) by ±0.02 Å along three axes. The other force constants began as the perfect supercell's in r²SCAN, with guessed springs for new bonds. Those that a local mode needs were then calculated, by further moves along it, until at least 95% of it lay along calculated moves. That analysis is by our own code. To compare methods, the screened hybrid HSE06 and the GGAs PBEsol and RPBE were each set to relax the defect in that cell, and to move it there along the highest of those modes, up to three (only the highest of a degenerate set), allowing for a small change in their shape. All keep that one lattice. Each method's own would change its values. A stretch's anharmonic levels solve Schrödinger's equation on r²SCAN's curve along that mode alone. That leaves out its coupling to bends, rotation and the neighbours' own motion, which matters most for H between two atoms or in a strong hydrogen bond. There is no dispersion term, spin–orbit coupling, temperature or zero-point expansion of the lattice.", "lab_check": "For modes of H, r²SCAN passed a check against 43 measured lines, mostly stretches, in Si, Ge, III–V and II–VI compounds and oxides. Taking the anharmonic fundamental where one is given, it was 3.3% off on average and 12% at worst, and its changes between defects in one host were 15% off, with the right sign in all 61 that were over 3%. Ten of those stretches have only a harmonic value, which was 5% too high on average. With the same anharmonic shifts, HSE06 was about 4% off (mostly too high), PBEsol 6% (mostly too low) and RPBE 3%. For modes of heavier atoms, r²SCAN passed a check against 45 measured lines in semiconductors, with none in an oxide. It found no mode for one. Its harmonic values of the rest were 2.0% off on average and 9% at worst, and its changes between defects in one host were 8% off, with the right sign in 269 of the 270 that were over 3%. HSE06 was about 2% off, and PBEsol and RPBE 3 to 4% too low. Over both H and heavier atoms, 45 isotope shifts were 4.6% off. Most of the measured lines were read in abstracts, reviews and tables, and no mode in a gap of the host's bands was among them.", "known_error": "In 95 defects in oxides, nitrides and other crystals with wide gaps, a cell of about twice this size changed local modes by 0.5% on average and 2.6% at most, but for one that relaxed otherwise. A 2×2×2 k-mesh changed those of about 120 defects by 0.2% on average and 3% at most. Harder PAW files at 950 eV changed 115 defects' modes by 0.5% on average and 7% at most. Moving every atom changed three defects' by at most 0.2%. A mode near a band's edge can count as local in one cell and not in another, and one can be missed if it's weakly localised, above all in a gap, or if it lies mostly on a displaced neighbour. Under 1,000 cm⁻¹ HSE06's values, which come from its forces, are now and then rough. ", "definitions": "A local mode here lies outside the perfect crystal's phonon bands (over 1% above their top, or in a gap and 2.5% clear of them), and has at least 30% of its kinetic energy on the light atoms and their neighbours. The defect's other atoms may have modes of their own, which are given apart, and only where they were calculated and lie over 2% above the bands. The point group is that of the atoms within about 3 Å of the defect, to 0.05 Å. Modes that it makes degenerate are given as one, at their mean, since the cell's shape and its k-points can split them, and can lower the point group too. Wavenumbers are harmonic unless they're called anharmonic, and are for each element's commonest isotope. Whether a mode shows in infrared absorption or Raman scattering isn't calculated. A light atom's force constants and own wavenumbers are with every other atom held, along its three principal axes, and aren't lines of a spectrum. Its quartiles are those of the wavenumbers among which its kinetic energy along that axis is shared once all atoms move. Inside the host's bands these are rough, since they rest mostly on the perfect crystal's force constants, and are no sharp lines. A small v is a vacancy.", "notes": ["The perfect host's force constants were calculated with the PAW file Ge_d_GW in place of Ge_d."], "structure_in_r²SCAN": {"shape": "One Al lies on a 6-fold site of Ge, with 6 O at 1.83 to 1.99 Å and 1 H at 2.34 Å. One H lies between the sites, with 1 O at 0.98 Å. Those two atoms are 2.34 Å apart.", "point_group": "C1", "atoms_Å": {"Al#1": "0.000 0.000 0.000", "H#2": "-0.184 -1.823 -1.456", "O#3": "-0.803 -1.058 -1.477", "O#4": "0.823 0.821 1.411", "O#5": "0.798 0.804 -1.488", "O#6": "-0.880 -0.920 1.380", "O#7": "-1.409 1.262 -0.064", "O#8": "1.329 -1.402 -0.060", "O#9": "0.759 -3.549 -1.485", "Ge#10": "-0.041 -0.060 2.797"}, "largest_force_left_eV/Å": 0.006}, "electrons_in_r²SCAN": {"net_spin_μB": 0, "least_gap_within_one_spin_at_the_k_point_eV": 3.62, "energies_of_other_net_spins_above_it_unrelaxed_eV": {"2 μB": 3.6}}, "top_of_the_host's_phonon_bands_in_r²SCAN": "864 cm⁻¹, from the force constants of a perfect cell of 144 sites. Those lack the long-range field of the longest longitudinal optical waves, which may lie higher, or in a gap. Without that field a gap among the optical bands can also close, and a mode in it then isn't listed.", "local_modes": [{"r²SCAN_wavenumber_cm⁻¹": 3391, "degeneracy": 1, "lies": "293% above the host's phonon bands", "motion": "It mainly stretches O#3–H#2.", "shares_of_its_kinetic_energy": {"H#2": 0.94, "O#3": 0.06}, "moves_for_a_longest_of_1": {"H#2": "0.65 -0.76 0.02", "O#3": "-0.04 0.05 0.00"}, "changes_of_bonds_with_those_moves": {"H#2–O#3": 1.06}, "direction_of_H#2's_move": "89° from the c axis", "isotopes_in_r²SCAN": [{"change": "D in place of H at H#2", "wavenumber_cm⁻¹": 2468, "shift_cm⁻¹": -923.0, "ratio_of_H's_to_D's": 1.374}, {"change": "¹⁸O in place of ¹⁶O at O#3", "wavenumber_cm⁻¹": 3380, "shift_cm⁻¹": -10.8}], "anharmonic_in_r²SCAN": {"fundamental_cm⁻¹": 3157, "change_from_the_harmonic_%": -6.9, "first_overtone_cm⁻¹": 6054, "fundamental_with_D_cm⁻¹": 2346, "ratio_of_H's_to_D's": 1.346, "change_in_O#3–H#2_in_Å_and_energy_in_eV": ["-0.261 2.876", "-0.130 0.481", "0.000 0.000", "0.130 0.247", "0.261 0.720", "0.391 1.182", "0.521 1.536"], "notes": ["Of the terms that are left out, the neighbours' giving way to its mean pull would by itself lower it by roughly 2%."]}, "by_method_cm⁻¹": {"r²SCAN": 3391, "HSE06": 3479, "PBEsol": 3103, "RPBE": 3254}, "methods'_range_as_%_of_their_mean": 11.4}, {"r²SCAN_wavenumber_cm⁻¹": 1266, "degeneracy": 1, "lies": "47% above the host's phonon bands", "motion": "H#2 moves across its bond to O#3: a bend, or wag.", "shares_of_its_kinetic_energy": {"H#2": 0.96, "O#3": 0.03}, "moves_for_a_longest_of_1": {"H#2": "-0.76 -0.64 0.11"}, "direction_of_H#2's_move": "84° from the c axis", "isotopes_in_r²SCAN": [{"change": "D in place of H at H#2", "wavenumber_cm⁻¹": 922, "shift_cm⁻¹": -343.6, "ratio_of_H's_to_D's": 1.373}, {"change": "¹⁸O in place of ¹⁶O at O#3", "wavenumber_cm⁻¹": 1264, "shift_cm⁻¹": -1.7}], "by_method_cm⁻¹": {"r²SCAN": 1266, "HSE06": 1253, "PBEsol": 1236, "RPBE": 1245}, "methods'_range_as_%_of_their_mean": 2.4}, {"r²SCAN_wavenumber_cm⁻¹": 888, "degeneracy": 1, "lies": "3% above the host's phonon bands, but so near them that the longest longitudinal optical waves, which the cell lacks, may reach it", "motion": "H#2 moves across its bond to O#3: a bend, or wag.", "shares_of_its_kinetic_energy": {"H#2": 0.75, "O#3": 0.09}, "moves_for_a_longest_of_1": {"H#2": "0.07 0.07 0.99", "O#3": "0.01 -0.01 -0.09"}, "direction_of_H#2's_move": "6° from the c axis", "isotopes_in_r²SCAN": [{"change": "D in place of H at H#2", "no_value": "It then mixes with other modes, or no longer counts as local."}, {"change": "¹⁸O in place of ¹⁶O at O#3", "wavenumber_cm⁻¹": 884, "shift_cm⁻¹": -4.5}], "by_method_cm⁻¹": {"r²SCAN": 888, "HSE06": 895, "PBEsol": 882, "RPBE": 886}, "methods'_range_as_%_of_their_mean": 1.5}, {"r²SCAN_wavenumber_cm⁻¹": 487, "degeneracy": 1, "lies": "in the gap between the host's phonon bands, from 471 to 502 cm⁻¹, but so near them that the longest longitudinal optical waves, which the cell lacks, may reach it", "shares_of_its_kinetic_energy": {"Al#1": 0.22, "O#3": 0.11, "Ge#10": 0.07, "O#4": 0.06, "O#5": 0.06, "O#8": 0.03, "O#7": 0.02}, "moves_for_a_longest_of_1": {"Al#1": "0.07 0.45 0.89", "H#2": "0.15 -0.72 -0.19", "O#3": "0.02 -0.88 -0.32", "O#4": "0.26 0.25 0.56", "O#5": "-0.37 -0.27 0.48", "O#6": "0.25 -0.02 0.13", "O#7": "0.04 0.01 0.42", "O#8": "-0.20 -0.12 0.41", "O#9": "-0.01 0.19 0.05", "Ge#10": "-0.01 0.03 -0.34"}, "changes_of_bonds_with_those_moves": {"Al#1–O#4": -0.26, "Al#1–O#5": -0.16, "Al#1–O#6": -0.41, "Al#1–O#7": -0.25, "Al#1–O#8": 0.24, "Al#1–O#3": 1.63}, "direction_of_Al#1's_move": "27° from the c axis"}], "light_atoms_in_r²SCAN": [{"atom": "H#2", "neighbours_Å": {"O#3": 0.984}, "nearest_N_O_or_F_that_it_faces": "O#9, at 1.97 Å from it and 2.94 Å from O#3, with an angle of 170° at the H", "principal_axes": [{"axis": "-0.65 0.76 -0.02", "force_constant_eV/Å²": 40.2, "own_wavenumber_cm⁻¹": 3293, "quartiles_cm⁻¹": [3390, 3390, 3390]}, {"axis": "0.76 0.65 -0.11", "force_constant_eV/Å²": 5.74, "own_wavenumber_cm⁻¹": 1245, "quartiles_cm⁻¹": [1270, 1270, 1270]}, {"axis": "0.07 0.08 0.99", "force_constant_eV/Å²": 2.52, "own_wavenumber_cm⁻¹": 825, "quartiles_cm⁻¹": [890, 890, 890]}], "harmonic_zero_point_energy_saved_by_D_meV": 95}, {"atom": "Al#1", "neighbours_Å": {"O#4": 1.828, "O#5": 1.87, "O#6": 1.878, "O#7": 1.893, "O#8": 1.933, "O#3": 1.986}, "principal_axes": [{"axis": "0.00 0.05 1.00", "force_constant_eV/Å²": 27.6, "own_wavenumber_cm⁻¹": 528, "quartiles_cm⁻¹": [430, 500, 600]}, {"axis": "0.58 0.82 -0.04", "force_constant_eV/Å²": 18.4, "own_wavenumber_cm⁻¹": 431, "quartiles_cm⁻¹": [280, 390, 490]}, {"axis": "0.82 -0.58 0.03", "force_constant_eV/Å²": 15.7, "own_wavenumber_cm⁻¹": 397, "quartiles_cm⁻¹": [280, 380, 450]}]}], "bonds_by_method_Å": {"H#2–O#3": {"r²SCAN": 0.984, "HSE06": 0.979, "PBEsol": 1.007, "RPBE": 0.993}, "H#2···O#9": {"r²SCAN": 1.967, "HSE06": 1.978, "PBEsol": 1.878, "RPBE": 1.906}, "mean from Al#1 to O#4, O#5, O#6 and O#7": {"r²SCAN": 1.867, "HSE06": 1.872, "PBEsol": 1.868, "RPBE": 1.863}}, "host_crystal": {"primitive_cell_Å": ["0.0000 0.0000 2.8701", "4.4116 0.0000 0.0000", "0.0000 4.4116 0.0000"], "supercell_matrices": {"84 sites": [[3, -1, 0], [0, -2, -1], [-1, 1, -2]]}}, "run_times": ["r²SCAN relaxation, force constants and local modes, in VASP, in the small cell (85 atoms): 7,134 s on 16 vCPUs (Intel Xeon).", "HSE06 relaxation and displacements, in VASP, in the small cell (85 atoms): 2,689 s on 32 vCPUs (AMD EPYC).", "PBEsol relaxation and displacements, in VASP, in the small cell (85 atoms): 497 s on 16 vCPUs (AMD EPYC).", "RPBE relaxation and displacements, in VASP, in the small cell (85 atoms): 652 s on 16 vCPUs (AMD EPYC).", "r²SCAN single point at another spin, in VASP, in the small cell (85 atoms): 229 s on 16 vCPUs (AMD EPYC)."]}